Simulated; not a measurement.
{"formula": "Y6RuTe5", "space_group": "C2/m", "property": "orbital make-up of the electronic states", "method": {"name": "r²SCAN+rVV10, with Löwdin's projections of the states", "program": "our DFT code", "known_error": "In our tests on 61 crystals, our DFT code and VASP agreed within 0.05 eV on a centre and 1 point on a share nine times in ten, but another choice of orbitals often changes a share by 10 to 60% of itself, and typically moves a centre by 0.1 eV, or by 0.3 for an early metal's d and 0.7 for a metal's p."}, "notes": ["Our DFT code projects the states on free atoms' orbitals, made orthogonal by Löwdin's method, and our own script averages over energy, so counts and shares are approximate.", "A shell's centre is the mean energy of the middle 80% of its filled states, over all its element's atoms, and its marks are the means around their 10% and 90% points. Its count includes its share of the bonds, so a formally empty shell has one too.", "Energies are from the Fermi level, and states are counted down to −12 eV, or −17 for Y 4d, Te 5s and Te 5p. A shell may have gaps between its marks, so its centre is a mean and needn't be a level. Weight in a distant band can pull a mark far out, and the centre too.", "Densities of states are of both spins, and are converged to about 5%, except beside narrow peaks and in dips. Those at the Fermi level are averaged over about 0.1 eV, so beside a steep edge they take in its tail.", "The rest of the states lies in shells that aren't named, such as most elements' outer s, or in no orbital, as between the atoms. Most metals' empty p shells aren't projected on, so their neighbours' counts and shares take in part of that weight.", "The d shell of Y is wide enough to take in part of the neighbours' states, so its weight in the filled states and at the Fermi level can be too high.", "These states are calculated without spin–orbit coupling, which would split Te 5p."], "caution": "The crystal's structure or ground state is in some doubt; see the notes after the results.", "values": {"filled_shells": {"Y 4d": {"electrons_per_atom": 2.0, "centre_eV": -2.89, "lower_mark_eV": null, "upper_mark_eV": -0.4}, "Ru 4d": {"electrons_per_atom": 7.4, "centre_eV": -2.24, "lower_mark_eV": -2.8, "upper_mark_eV": -2.0}, "Te 5s": {"electrons_per_atom": 1.7, "centre_eV": -12.37, "lower_mark_eV": -12.8, "upper_mark_eV": -11.9}, "Te 5p": {"electrons_per_atom": 4.6, "centre_eV": -4.02, "lower_mark_eV": -5.3, "upper_mark_eV": -2.7}}, "states_at_the_fermi_level_per_eV_per_atom": 0.39, "mean_states_per_eV_per_atom_in_ranges_from_the_fermi_level": {"−1.5 to 0 eV": 0.22, "−0.3 to 0 eV": 0.36, "0 to 0.3 eV": 0.52, "0 to 1.5 eV": 0.53}, "shares_at_the_fermi_level_percent": {"Y 4d": 76, "Te 5p": 6, "Ru 4d": 2, "the rest": 16}, "states_at_the_fermi_level_per_eV_per_atom_of_its_element": {"Y 4d": 0.59, "Ru 4d": 0.11, "Te 5s": 0.004, "Te 5p": 0.057}}, "structure": {"cell": {"a": 7.566, "b": 13.062, "c": 7.506, "beta": 109.6}, "sites": [["Y", "4i", 0.2144, 0, 0.7707], ["Y", "8j", 0.2182, 0.1465, 0.2204], ["Ru", "2a", 0, 0, 0], ["Te", "2d", 0, 0.5, 0.5], ["Te", "4g", 0, 0.3358, 0], ["Te", "4h", 0, 0.1789, 0.5]], "relaxed_in": "r²SCAN+rVV10", "starting_structure": "a guess, made by putting other elements into another crystal's structure, and relaxing or resizing it with learned potentials"}, "ground_state": {"method": "r²SCAN+rVV10", "program": "our DFT code", "energy_above_hull_meV_per_atom": 0, "magnetic_order": "antiferromagnetic", "kind_of_order_is_decided_in_this_method": false}, "notes_on_the_results": {"notes": ["Part of Y 4d lies far down, among the s bands, which pull its lower mark down to −7.7 eV, so that isn't given as a value.", "Within 1.5 eV of the Fermi level the density of states, per eV and atom and averaged over about 0.1 eV, is highest (0.91) at the upper end of that range. Unaveraged, it is under 0.002, as in a gap or a very light band, from about −1.79 to −0.79 eV.", "The remaining notes are on the crystal's structure and ground state.", "The magnetic order is undecided, since the lowest states are too close to rank with confidence. DFT often gives a metal weak moments that the real one lacks, so this one's may not be real.", "In its magnetic order, a distortion strains the crystal by up to 0.3%, which is averaged out in the structure that is given."]}, "run_times": {"this_property": ["Our DFT code, r²SCAN+rVV10 single point with density of states (24 atoms, 75 k-points, 486-point k-mesh for the density of states, spin-polarised): 7.1 min on 16 vCPUs (AMD EPYC)."]}}